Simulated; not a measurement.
{"film": "amorphous In–Zn oxide (In:Zn = 5:1)", "defect": "an added N₂ molecule", "series": "N₂ molecules in amorphous In–Zn oxide (In:Zn = 5:1), from site to site", "method": "Plane-wave PAW DFT in our DFT code, at the one k-point (¼, ¼, ¼) and at the film's own fixed lattice. r²SCAN found the structures, with the middle of a smooth cutoff at 330 eV in the searches and then at 540 eV. HSE06, DD-PBE0 and HISS are single points at those structures, at 510 eV. DD-PBE0 has 1/ε∞ = 0.244 of exact exchange, by the film's calculated ε∞, and HISS is a double range-separated hybrid. An even number of electrons was relaxed without spin, and then tested for a lower magnetic state in r²SCAN, but not in the hybrids. \"HSE06, relaxed\" is no single point, but has each structure converged again in HSE06. At each charge DFT relaxed starting structures about the site. Where a first round of those gave a form of the wanted sort, with an even number of electrons, a learned potential proposed more. The lowest form of that sort was taken, which needn't be the lowest in the cell. Where hops were searched, it then settled, step by step, into any lower minimum that it reaches with its charge kept, either over less than 0.2 eV or, if that minimum is no hop away, by a way no higher than its lowest hop. The film wasn't annealed about it. Only whole, neutral N₂ was searched. The first starts lay within about 3.5 Å of the chosen O, and were followed wherever they relaxed to. No dispersion correction was added, which would lower a molecule's energy in the film. Its turning and rattling are treated as harmonic vibrations, which is crude in a wide void. A hop moves the defect by over 1.5 Å, or changes which anions are bonded to each other. It keeps its charge all the way, and in r²SCAN has a barrier back of at least 0.15 eV. Ways on which the charge leaves for a band weren't aimed at, and don't count. A hop may only cross the void that it's in, and leaving that can take several times as much, so the lowest doesn't show how mobile it is. It starts beside its cell's widest void, so the barriers to leaving that are probably higher than those between narrower places. A hop's barrier is r²SCAN's highest saddle over the start, with no zero-point energy or correction for images. Where it has several, those within 0.1 eV of that one were tested too, and some lower ones, as where its prefactor is large. Its rate adds the waiting time over any of them that lengthens the wait by a quarter or more in some method. An untested one may still be the slowest. A rate is along that one way, and counts no time in any minimum but the start. A hop's end may fall further. A single hop may be undone, so these aren't the activation energies of diffusion. Climbing-image nudged elastic bands (NEBs) ran towards the likeliest neighbouring minima. A saddle was sought at each hump, and any that converged was relaxed down both sides, until saddles, or NEBs with no hump, joined the two ends, or a few rounds had run. The lowest hops found are given, with each sort of end in turn. Rates are from harmonic transition-state theory with quantum modes and no thermal expansion, times Skodje and Truhlar's tunnelling factor for a parabolic barrier. A prefactor is one saddle's rate divided by exp(−barrier/kT), so it includes the zero-point energy, which the barrier leaves out. Every method's rate has r²SCAN's prefactor, in which any other mode within 15 cm⁻¹ of zero counts as 15. The modes are the whole cell's, at the lower cutoff. Structures and charges are r²SCAN's. A way that was still unjoined after a few rounds of NEBs was dropped, unless those put it under every joined hop, in which case more were run. In, Ga and Zn count as bonded to O, F or N within 2.65, 2.35 and 2.5 Å, and to Cl within 0.35 more. Two anions are bonded within 2.1 Å, or 2.3 with Cl. A metal's count of O leaves out an added O₂. Its bond to O is broken or made if it passes that length by 0.15 Å on both sides.", "film's_making": "The film is modelled by 7 cubic, periodic and stoichiometric cells of 174 atoms, with no surface and no hydrogen of their own. A learned potential cooled each from a melt, at 30 K/ps from 1,900 to 700 K, at no pressure. Most compositions were cooled more slowly, but those like this one then tend to crystallise. 1 more of this film's cells was dropped for beginning to crystallise. r²SCAN relaxed the cells to zero pressure, though a cube keeps a shear stress of about 1 GPa, and aged them: it put a vacancy (neutral, and +2) or a proton at each O, or a hydride beside each metal atom, relaxed, undid that and relaxed again, and kept any form that was over 0.04 eV lower with no O–O or metal–metal bond. A wider search can still find lower ones. A sputtered or ALD film isn't made so, and its structure may differ.", "known_errors": "At 14 sites of seven such defects in two compositions, r²SCAN's search was repeated with about twice the starts and paths. Two, of F and Cl in an O's place, found lower starts and hadn't ended. Of the others' 14 lowest barriers, eight stayed within 0.05 eV, and six fell, by 3 to 23%, so a lower hop is often missed. Converged again in cells four times as large, in r²SCAN at the lower cutoff, 13 barriers moved by 0.06 eV (root mean square; 4% of their mean), and one of them by about 20%. Another, which moves 26 atoms, didn't converge there. At the same structures, 94 r²SCAN barriers, none of them O₂'s, differed in VASP by 0.05 eV (root mean square; 4% of their mean), and the oxide ion's by 9%. Against the RPA at the same structures, 131 barriers of F, Cl, N₂ and the oxide ion differed by 8% in r²SCAN, 4% in HSE06, 5% in DD-PBE0 and 14% in HISS (root mean squares, over their mean of 1.3 eV). These defects' prefactors weren't tested, and nor was the harmonic approximation.", "lab_check": "We know of no measured barrier or rate that is surely this defect's, so these values are unchecked.", "cell": {"atoms": "In60 Zn12 O102", "side_Å": 13.26, "film's_density_g/cm³": 6.63}, "site": "cell 7, site 72, an O that was chosen beside its cell's widest void", "charges": [{"charge": "0", "start": {"it_is": "an N₂ molecule", "bonds": ["N–N at 1.096 Å"], "its_anions": [{"atom": "N", "its_metals_(and_how_many_O_each_has)": "In at 2.63 Å (5 O)", "Bader_charge_e": -0.05}, {"atom": "N", "its_metals_(and_how_many_O_each_has)": "In at 2.62 Å (6 O)", "Bader_charge_e": -0.07}]}, "search": "12 relaxations at neighbouring places, 16 NEBs and 10 saddles, some of which may be the same", "hops": [{"hop": "N₂ moves to another place", "its_move_Å": 4.27, "saddles_on_the_way": 1, "film's_change": {"furthest_move": "N by 4.55 Å", "move_over_0.5_Å": "2 N, 7 O and 3 In", "bonds_broken": "6 In–O and 1 Zn–O", "bonds_made": "3 In–O and 1 Zn–O"}, "saddle": {"its_unstable_mode_moves_most": "N", "bonds": ["N–N at 1.105 Å"], "its_anions": [{"atom": "N", "its_metals_(and_how_many_O_each_has)": "In at 2.56 Å (4 O), In at 2.65 Å (5 O)", "Bader_charge_e": -0.08}, {"atom": "N", "its_metals_(and_how_many_O_each_has)": "In at 2.55 Å (4 O)", "Bader_charge_e": -0.03}], "atoms_within_3.5_Å_of_the_moving_N_xyz": "N 0.00 0.00 0.00; N -0.62 -0.13 0.90; In -1.75 -1.70 -0.75; O -0.33 2.39 -0.99; In 2.15 0.63 1.41; O -0.03 -2.71 0.36; O 0.38 1.43 2.33; O 2.58 -1.04 -0.28; O -2.63 0.21 -1.19; In -0.67 2.71 1.06; O -0.43 -1.95 -2.28; O 2.62 1.88 -0.16; In 1.45 -2.67 -1.28", "imaginary_wavenumber_cm⁻¹": 75}, "end": {"it_is": "an N₂ molecule", "bonds": ["N–N at 1.098 Å"], "its_anions": [{"atom": "N", "its_metals_(and_how_many_O_each_has)": "In at 2.45 Å (4 O)", "Bader_charge_e": -0.14}, {"atom": "N", "its_metals_(and_how_many_O_each_has)": "none", "Bader_charge_e": 0.0}]}, "end_over_the_start_eV": {"r²SCAN": 1.38, "HSE06": 1.34, "DD-PBE0": 1.35, "HISS": 1.43, "HSE06, relaxed": 1.33}, "barrier_eV": {"r²SCAN": 1.67, "HSE06": 1.68, "DD-PBE0": 1.69, "HISS": 1.82, "HSE06, relaxed": 1.64}, "barrier's_range_across_methods": {"eV": 0.18, "percent_of_their_mean": 10}, "zero-point_change_eV": -0.04, "rates": {"100 °C": {"prefactor_THz": 2000.0, "log10_of_the_rate_per_second": {"r²SCAN": -7.2, "HSE06": -7.4, "DD-PBE0": -7.5, "HISS": -9.3, "HSE06, relaxed": -6.9}, "range_in_decades": 2.4}, "250 °C": {"prefactor_THz": 1900.0, "log10_of_the_rate_per_second": {"r²SCAN": -0.8, "HSE06": -0.9, "DD-PBE0": -0.9, "HISS": -2.3, "HSE06, relaxed": -0.6}, "range_in_decades": 1.7}, "400 °C": {"prefactor_THz": 1900.0, "log10_of_the_rate_per_second": {"r²SCAN": 2.8, "HSE06": 2.7, "DD-PBE0": 2.7, "HISS": 1.6, "HSE06, relaxed": 3.0}, "range_in_decades": 1.3}}, "notes": ["Its prefactor is unusually large, as the modes are much softer at the saddle. The harmonic rate may be too high."]}], "barriers_of_the_other_hops_that_were_found,_in_r²SCAN_at_the_lower_cutoff_eV": [2.3, 3.47]}], "note_on_the_runs": "A run of rough relaxations has up to four, with the time of all and the steps of the longest.", "run_times": ["rough r²SCAN relaxations of a search, in our DFT code, 3 runs (176 atoms): 483 to 2,976 s each on 4 vCPUs (AMD EPYC, Intel Xeon).", "rough r²SCAN bands, with their saddles and descents, in our DFT code, 16 runs (176 atoms): 176 to 8,063 s each on 4 vCPUs (AMD EPYC, Intel Xeon).", "r²SCAN saddle search and single point, in our DFT code (176 atoms): 369 s on 8 vCPUs (Intel Xeon).", "single points in HSE06, DD-PBE0, HISS, with the search for lower states, in our DFT code, 2 runs (176 atoms): 44 to 53 s each on one H100.", "HSE06 saddle search and single point, in our DFT code (176 atoms): 54 s on one H100.", "r²SCAN relaxation and single point, in our DFT code (176 atoms): 211 s on 8 vCPUs (AMD EPYC).", "HSE06 relaxation and single point, in our DFT code (176 atoms): 29 s on one H100.", "the whole cell's rough r²SCAN force constants, by finite differences, in our DFT code, 2 runs (176 atoms): 240 to 243 s each on one H100."]}